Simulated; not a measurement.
{"material": "Pnma SnSe(100) on Fm-3m ZrO₂(111)", "family": "junctions of semiconductors and insulators", "design": {"substrate": "ZrO2 Fm-3m", "film": "SnSe", "fit": 1}, "method": "One abrupt interface between two stoichiometric slabs in vacuum, at 0 K, with the film strained to the substrate. Indices are on the axes of each space group's standard setting. Each crystal was relaxed beforehand in r²SCAN+rVV10 in VASP. The learned potential PET-MAD ranked its faces and endings, and with D3 chose the arrangement, and but for magnetic metals and some other magnets set the film's thinning and inner displacements and each slab's far face, which DFT holds as they are. r²SCAN+rVV10 in our DFT code (PAW, 480 eV, dipole correction) relaxed up to 6 Å on each side of the interface, and the same atoms of each slab alone, for up to three pairs of endings. The values are those of the pair with the highest work of separation less the cost of its two cuts, which is the potential's less what the bare slabs gain in DFT. Band edges are those of the unstrained bulk crystals in HSE06, plus any spin–orbit shift from r²SCAN in VASP, lined up by the atoms' potentials in each slab's middle, and followed to the interface along any field there.", "check_against_measurements": {"summary": "The valence offsets were compared with published measurements on 103 pairs, whatever face was measured, and the conduction offsets on 40, many of them derived from measured gaps. They were 0.91 and 0.93 eV off (root mean square). Half of the valence offsets were within 0.38 eV, but 19 missed by over 1 eV, and the worst by 3.9 eV. Sorted afterwards, those with a face that is said to be made neutral by a partly filled plane, or with a warning of a field, did no better than predicting no change, and those with a gap of over 6 eV were about 1.2 eV off. The work and the dipole are unchecked. About a fifth of the library was added after this comparison: most of its magnets, ordered alloys and semimetals, every crystal of over 24 atoms, and those with Pr, Nd or a noble gas.", "properties": {"valence offset": {"bar": "missed, with a mean error in a change of 0.92 eV, against a bar of 0.35 and 1.76 for predicting no change", "least_change_taken_as_resolved": "0.95 eV"}, "conduction offset": {"bar": "missed, with a mean error in a change of 0.70 eV, against a bar of 0.35 and 1.42 for predicting no change", "least_change_taken_as_resolved": "0.95 eV"}}}, "known_limit": "Our DFT code often warns that a k-mesh, which is shifted off Γ, lacks the crystal's symmetry. For 107 bulk crystals with that warning, the HSE06 gaps were within 0.1 eV of VASP's. Its effect on the slabs is untested.", "warnings": ["Nothing tests how far the two crystals would react in time, or whether this interface could be grown. Other faces, endings or oxygen contents can give very different values."], "substrate": {"formula": "ZrO2", "space_group": "Fm-3m", "lattice_lengths_A": [5.081, 5.081, 5.081], "face": "(111)", "cells_in_the_ending": 1, "outer_planes_before_relaxing": "O, Zr at 0.7 Å, O at 1.5 Å, O at 2.9 Å", "on_the_relaxed_bare_face": "each element's outermost atom lies at a depth of 0.0 Å for O and 0.8 Å for Zr", "hse06_gap_eV": 5.0, "r2scan_rvv10_gap_without_spin_orbit_coupling_eV": 3.89, "spin_orbit_coupling_included": true, "bare_ionisation_energy_eV": 7.88, "bare_electron_affinity_eV": 2.89}, "film": {"formula": "SnSe", "space_group": "Pnma", "lattice_lengths_A": [11.486, 4.112, 4.608], "face": "(100)", "cells_in_the_ending": 1, "outer_planes_before_relaxing": "Sn, Se at 0.3 Å, Se at 2.7 Å", "on_the_relaxed_bare_face": "each element's outermost atom lies at a depth of 0.0 Å for Sn and 0.3 Å for Se", "note": "The lattice lengths are the unstrained crystal's, and the bare levels the strained film's.", "hse06_gap_eV": 0.98, "r2scan_rvv10_gap_without_spin_orbit_coupling_eV": 0.84, "spin_orbit_coupling_included": true, "bare_ionisation_energy_eV": 4.77, "bare_electron_affinity_eV": 3.79}, "fit": "4 cells of SnSe(100) on 7 of ZrO₂(111), with [02-1] along [2-31], in 78.2 Å² and 211 atoms; the film is strained by +3.1% and +0.1% in the plane and −0.9% along its normal", "values": {"valence_offset_eV": 2.95, "conduction_offset_eV": -1.06, "work_of_separation_J_per_m2": 0.43, "shortest_distance_across_A": 2.82, "interface_dipole_eV": -0.16, "alignment": "straddling (type I), with the lower conduction edge in SnSe and the higher valence edge in SnSe"}, "standard_errors": {}, "definitions": {"valence_offset_eV": "The film's valence edge less the substrate's.", "conduction_offset_eV": "The film's conduction edge less the substrate's.", "work_of_separation_J_per_m2": "The energy to part the interface into two relaxed slabs, with the film still strained.", "shortest_distance_across_A": "The shortest distance between an atom of the substrate and one of the film.", "interface_dipole_eV": "How far joining raises the film's levels against the substrate's, from where a common vacuum level puts them."}, "search": ["the learned potential PET-MAD, with D3's dispersion, relaxed 32 placings, and has a work of separation of 0.50 J/m² for this one", "ZrO₂ ends, before relaxing and in one cell of its face, in O, Zr at 0.7 Å, O at 1.5 Å, O at 2.9 Å", "SnSe ends, before relaxing and in one cell of its face, in Sn, Se at 0.3 Å, Se at 2.7 Å"], "other_endings": [], "bonding": "shortest distance across 2.82 Å (Sn–O, the film's atom first); contacts within 1.17 times their covalent radii and 0.7 Å of both atoms' shortest: Sn–Zr 3.8 per nm² at 3.41–3.67 Å", "structure": {"cell_A": [[-1.796, 9.334, 0.0], [-7.185, -6.223, 0.0], [0.0, 0.0, 56.0]], "symbols": "O Zr O O Zr O O Zr O O Zr O O Zr O O Zr O O Zr O O Zr O O Zr O O Zr O O Zr O O Zr O O Zr O O Zr O O Zr O O Zr O O Zr O O Zr O O Zr O O Zr O O Zr O O Zr O O Zr O O Zr O O Zr O O Zr O O Zr O O Zr O O Zr O O Zr O O Zr O O Zr O O Zr O O Zr O O Zr O O Zr O O Zr O O Zr O O Zr O O Zr O O Zr O O Zr O O Zr O O Zr O O Zr O O Zr O O Zr O O Zr O O Zr O Sn Se Se Sn Sn Se Se Sn Sn Se Se Sn Sn Se Se Sn Sn Se Se Sn Sn Se Se Sn Sn Se Se Sn Sn Se Se Sn Sn Se Se Sn Sn Se Se Sn Sn Se Se Sn Sn Se Se Sn Sn Se Se Sn Sn Se Se Sn Sn Se Se Sn Sn Se Se Sn", "substrate_atoms": 147, "positions_from_the_learned_potential_A": [[-5.39, -1.04, 7.05], [-5.39, -3.12, 7.85], [-3.59, -2.08, 8.59], [-5.39, -3.11, 9.99], [-3.6, -2.08, 10.74], [-5.39, -1.04, 11.47], [-3.59, -2.07, 12.94], [-5.39, -1.04, 13.67], [-5.39, -3.11, 14.41], [-5.39, -1.04, 15.87], [-5.39, -3.11, 16.61], [-3.59, -2.07, 17.34], [-5.39, -3.11, 18.81], [-3.59, -2.07, 19.54], [-5.39, -1.04, 20.27], [-3.58, -2.06, 21.73], [-5.4, -1.03, 22.42], [-5.37, -3.06, 23.19], [-5.4, -1.02, 24.63], [-5.38, -2.93, 25.34], [-3.57, -2.02, 26.13], [-7.18, 2.07, 7.05], [-7.19, -0.01, 7.85], [-5.39, 1.04, 8.59], [-7.18, -0.0, 9.99], [-5.39, 1.03, 10.74], [-7.18, 2.07, 11.47], [-5.39, 1.04, 12.94], [-7.19, 2.07, 13.67], [-7.19, 0.0, 14.41], [-7.19, 2.07, 15.87], [-7.19, 0.0, 16.61], [-5.39, 1.04, 17.34], [-7.19, 0.0, 18.81], [-5.39, 1.04, 19.54], [-7.19, 2.07, 20.27], [-5.38, 1.06, 21.75], [-7.18, 2.08, 22.45], [-7.16, 0.01, 23.21], [-7.2, 2.1, 24.59], [-7.24, 0.05, 25.35], [-5.43, 1.03, 26.16], [-3.59, 2.07, 7.05], [-3.59, -0.01, 7.85], [-1.79, 1.04, 8.59], [-3.59, -0.0, 9.99], [-1.8, 1.03, 10.74], [-3.59, 2.07, 11.47], [-1.8, 1.04, 12.94], [-3.59, 2.07, 13.67], [-3.59, 0.0, 14.41], [-3.59, 2.07, 15.87], [-3.59, 0.0, 16.61], [-1.8, 1.04, 17.34], [-3.59, 0.0, 18.81], [-1.8, 1.04, 19.54], [-3.59, 2.07, 20.27], [-1.81, 1.04, 21.75], [-3.59, 2.08, 22.45], [-3.6, -0.01, 23.22], [-3.62, 2.06, 24.63], [-3.56, 0.02, 25.32], [-1.79, 1.07, 26.08], [-5.39, 5.19, 7.05], [-5.39, 3.1, 7.85], [-3.59, 4.15, 8.59], [-5.39, 3.11, 9.99], [-3.6, 4.15, 10.74], [-5.39, 5.18, 11.47], [-3.59, 4.15, 12.94], [-5.39, 5.19, 13.67], [-5.39, 3.11, 14.41], [-5.39, 5.19, 15.87], [-5.39, 3.11, 16.61], [-3.59, 4.15, 17.34], [-5.39, 3.11, 18.81], [-3.59, 4.15, 19.54], [-5.39, 5.19, 20.27], [-3.56, 4.14, 21.77], [-5.41, 5.18, 22.47], [-5.38, 3.13, 23.21], [-5.53, 5.15, 24.75], [-5.39, 3.06, 25.37], [-3.54, 4.15, 26.08], [-7.18, -4.15, 7.05], [-1.8, 9.33, 7.85], [-7.18, 4.15, 8.59], [-8.98, 3.11, 9.99], [-7.19, 4.15, 10.74], [-7.18, -4.15, 11.47], [-7.19, 4.15, 12.94], [-7.19, -4.15, 13.67], [-0.0, 0.0, 14.41], [-7.19, -4.15, 15.87], [-0.0, 0.0, 16.61], [-7.19, 4.15, 17.34], [-0.0, 0.0, 18.81], [-7.19, 4.15, 19.54], [-7.19, -4.15, 20.27], [-7.19, 4.15, 21.76], [-7.17, -4.16, 22.47], [-0.02, 0.01, 23.2], [-7.0, -4.2, 24.71], [-1.82, 9.31, 25.33], [-7.16, 3.77, 26.47], [-1.79, 5.19, 7.05], [-1.8, 3.1, 7.85], [-7.18, -2.08, 8.59], [-1.8, 3.11, 9.99], [-7.19, -2.08, 10.74], [-1.8, 5.18, 11.47], [-7.19, -2.07, 12.94], [-1.8, 5.19, 13.67], [-1.8, 3.11, 14.41], [-1.8, 5.19, 15.87], [-1.8, 3.11, 16.61], [-7.19, -2.07, 17.34], [-1.8, 3.11, 18.81], [-7.19, -2.07, 19.54], [-1.8, 5.19, 20.27], [-7.21, -2.07, 21.75], [-1.79, 5.18, 22.46], [-1.74, 3.06, 23.29], [-1.79, 5.22, 24.6], [-1.8, 3.12, 25.38], [-7.21, -2.04, 26.15], [-1.79, -1.04, 7.05], [-3.59, 6.21, 7.85], [-1.79, 7.26, 8.59], [-3.59, 6.22, 9.99], [-1.8, 7.26, 10.74], [-1.8, -1.04, 11.47], [-1.8, 7.26, 12.94], [-1.8, -1.04, 13.67], [-3.59, 6.22, 14.41], [-1.8, -1.04, 15.87], [-3.59, 6.22, 16.61], [-1.8, 7.26, 17.34], [-3.59, 6.22, 18.81], [-1.8, 7.26, 19.54], [-1.8, -1.04, 20.27], [-1.82, 7.24, 21.78], [-1.81, -1.04, 22.44], [-3.68, 6.19, 23.26], [-1.78, -1.04, 24.62], [-3.62, 6.19, 25.36], [-1.81, 7.25, 26.16], [-4.11, -2.2, 48.95], [-6.85, -1.85, 48.64], [-3.71, -1.85, 46.27], [-7.26, -2.21, 45.96], [-5.01, -2.98, 43.26], [-1.41, 2.88, 42.9], [-5.44, -3.34, 40.54], [-0.97, 3.24, 40.19], [-4.15, -2.23, 37.57], [-6.86, -1.86, 37.21], [-3.72, -1.87, 34.85], [-7.3, -2.23, 34.5], [-5.02, -3.01, 31.67], [-1.38, 2.9, 31.48], [-5.43, -3.28, 28.95], [-0.95, 3.35, 28.8], [-3.22, 4.02, 48.95], [-5.95, 4.38, 48.64], [-2.81, 4.37, 46.27], [-6.37, 4.01, 45.96], [-4.11, 3.24, 43.26], [-7.69, 2.88, 42.9], [-4.55, 2.88, 40.54], [-7.25, 3.24, 40.19], [-3.25, 3.99, 37.57], [-5.96, 4.36, 37.21], [-2.82, 4.35, 34.85], [-6.4, 3.99, 34.5], [-4.16, 3.21, 31.66], [-7.61, 2.92, 31.68], [-4.53, 2.87, 28.98], [-7.31, 3.28, 28.61], [-6.81, 0.91, 48.95], [-2.36, 7.49, 48.64], [-6.4, 1.26, 46.27], [-2.77, 7.12, 45.96], [-7.71, 0.13, 43.26], [-4.1, 5.99, 42.9], [-8.14, -0.23, 40.54], [-3.66, 6.35, 40.19], [-6.84, 0.88, 37.57], [-2.37, 7.47, 37.21], [-6.42, 1.24, 34.85], [-2.81, 7.1, 34.5], [-7.64, 0.21, 31.87], [-4.07, 5.98, 31.43], [-7.96, -0.15, 29.13], [-3.49, 6.45, 28.82], [-0.52, 0.91, 48.95], [-3.26, 1.26, 48.64], [-7.3, -4.96, 46.27], [-3.67, 0.9, 45.96], [-1.42, 0.13, 43.26], [-5.0, -0.23, 42.9], [-1.85, -0.23, 40.54], [-4.56, 0.13, 40.19], [-0.56, 0.88, 37.57], [-3.27, 1.25, 37.21], [-7.31, -4.98, 34.85], [-3.7, 0.88, 34.5], [-1.33, 0.15, 31.83], [-4.93, -0.22, 31.56], [-1.73, -0.19, 29.13], [-4.56, 0.12, 28.87]], "relaxed_positions_A": [[-5.39, -1.04, 7.05], [-5.39, -3.12, 7.85], [-3.59, -2.08, 8.59], [-5.39, -3.11, 9.99], [-3.6, -2.08, 10.74], [-5.39, -1.04, 11.47], [-3.59, -2.07, 12.94], [-5.39, -1.04, 13.67], [-5.39, -3.11, 14.41], [-5.39, -1.04, 15.87], [-5.39, -3.11, 16.61], [-3.59, -2.07, 17.34], [-5.39, -3.11, 18.81], [-3.59, -2.07, 19.54], [-5.39, -1.04, 20.27], [-3.59, -2.08, 21.74], [-5.4, -1.04, 22.48], [-5.38, -3.09, 23.22], [-5.39, -1.04, 24.65], [-5.38, -3.08, 25.4], [-3.58, -2.05, 26.14], [-7.18, 2.07, 7.05], [-7.19, -0.01, 7.85], [-5.39, 1.04, 8.59], [-7.18, -0.0, 9.99], [-5.39, 1.03, 10.74], [-7.18, 2.07, 11.47], [-5.39, 1.04, 12.94], [-7.19, 2.07, 13.67], [-7.19, 0.0, 14.41], [-7.19, 2.07, 15.87], [-7.19, 0.0, 16.61], [-5.39, 1.04, 17.34], [-7.19, 0.0, 18.81], [-5.39, 1.04, 19.54], [-7.19, 2.07, 20.27], [-5.39, 1.05, 21.75], [-7.18, 2.08, 22.48], [-7.17, -0.0, 23.22], [-7.2, 2.08, 24.61], [-7.2, 0.01, 25.38], [-5.43, 1.06, 26.15], [-3.59, 2.07, 7.05], [-3.59, -0.01, 7.85], [-1.79, 1.04, 8.59], [-3.59, -0.0, 9.99], [-1.8, 1.03, 10.74], [-3.59, 2.07, 11.47], [-1.8, 1.04, 12.94], [-3.59, 2.07, 13.67], [-3.59, 0.0, 14.41], [-3.59, 2.07, 15.87], [-3.59, 0.0, 16.61], [-1.8, 1.04, 17.34], [-3.59, 0.0, 18.81], [-1.8, 1.04, 19.54], [-3.59, 2.07, 20.27], [-1.8, 1.04, 21.75], [-3.59, 2.08, 22.48], [-3.59, -0.02, 23.21], [-3.61, 2.05, 24.62], [-3.57, -0.02, 25.33], [-1.8, 1.04, 26.1], [-5.39, 5.19, 7.05], [-5.39, 3.1, 7.85], [-3.59, 4.15, 8.59], [-5.39, 3.11, 9.99], [-3.6, 4.15, 10.74], [-5.39, 5.18, 11.47], [-3.59, 4.15, 12.94], [-5.39, 5.19, 13.67], [-5.39, 3.11, 14.41], [-5.39, 5.19, 15.87], [-5.39, 3.11, 16.61], [-3.59, 4.15, 17.34], [-5.39, 3.11, 18.81], [-3.59, 4.15, 19.54], [-5.39, 5.19, 20.27], [-3.59, 4.14, 21.75], [-5.39, 5.19, 22.49], [-5.39, 3.12, 23.23], [-5.41, 5.2, 24.65], [-5.39, 3.1, 25.37], [-3.57, 4.14, 26.09], [-7.18, -4.15, 7.05], [-1.8, 9.33, 7.85], [-7.18, 4.15, 8.59], [-8.98, 3.11, 9.99], [-7.19, 4.15, 10.74], [-7.18, -4.15, 11.47], [-7.19, 4.15, 12.94], [-7.19, -4.15, 13.67], [0.0, 0.0, 14.41], [-7.19, -4.15, 15.87], [0.0, 0.0, 16.61], [-7.19, 4.15, 17.34], [0.0, 0.0, 18.81], [-7.19, 4.15, 19.54], [-7.19, -4.15, 20.27], [-7.19, 4.15, 21.75], [-7.18, -4.15, 22.49], [-0.01, 0.01, 23.22], [-7.14, -4.15, 24.65], [-1.8, 9.33, 25.35], [-7.17, 4.11, 26.18], [-1.79, 5.19, 7.05], [-1.8, 3.1, 7.85], [-7.18, -2.08, 8.59], [-1.8, 3.11, 9.99], [-7.19, -2.08, 10.74], [-1.8, 5.18, 11.47], [-7.19, -2.07, 12.94], [-1.8, 5.19, 13.67], [-1.8, 3.11, 14.41], [-1.8, 5.19, 15.87], [-1.8, 3.11, 16.61], [-7.19, -2.07, 17.34], [-1.8, 3.11, 18.81], [-7.19, -2.07, 19.54], [-1.8, 5.19, 20.27], [-7.19, -2.08, 21.75], [-1.8, 5.19, 22.49], [-1.79, 3.11, 23.24], [-1.79, 5.21, 24.63], [-1.81, 3.09, 25.38], [-7.19, -2.06, 26.16], [-1.79, -1.04, 7.05], [-3.59, 6.21, 7.85], [-1.79, 7.26, 8.59], [-3.59, 6.22, 9.99], [-1.8, 7.26, 10.74], [-1.8, -1.04, 11.47], [-1.8, 7.26, 12.94], [-1.8, -1.04, 13.67], [-3.59, 6.22, 14.41], [-1.8, -1.04, 15.87], [-3.59, 6.22, 16.61], [-1.8, 7.26, 17.34], [-3.59, 6.22, 18.81], [-1.8, 7.26, 19.54], [-1.8, -1.04, 20.27], [-1.79, 7.26, 21.76], [-1.8, -1.04, 22.47], [-3.6, 6.21, 23.21], [-1.8, -1.05, 24.62], [-3.6, 6.2, 25.38], [-1.8, 7.28, 26.15], [-4.08, -2.2, 48.9], [-6.81, -1.85, 48.6], [-3.67, -1.86, 46.22], [-7.23, -2.22, 45.91], [-4.98, -2.99, 43.21], [-1.37, 2.88, 42.85], [-5.41, -3.34, 40.5], [-0.93, 3.24, 40.14], [-4.11, -2.23, 37.52], [-6.82, -1.87, 37.16], [-3.69, -1.87, 34.8], [-7.26, -2.24, 34.45], [-5.01, -3.03, 31.71], [-1.39, 2.87, 31.45], [-5.46, -3.39, 29.0], [-0.97, 3.27, 28.77], [-3.18, 4.02, 48.9], [-5.92, 4.37, 48.6], [-2.77, 4.37, 46.22], [-6.33, 4.01, 45.91], [-4.08, 3.24, 43.21], [-7.66, 2.88, 42.85], [-4.51, 2.88, 40.5], [-7.22, 3.24, 40.14], [-3.22, 3.99, 37.52], [-5.93, 4.35, 37.16], [-2.79, 4.35, 34.8], [-6.36, 3.99, 34.45], [-4.14, 3.2, 31.71], [-7.64, 2.88, 31.58], [-4.62, 2.81, 29.03], [-7.38, 3.16, 28.83], [-6.77, 0.91, 48.9], [-2.32, 7.48, 48.6], [-6.37, 1.26, 46.22], [-2.74, 7.12, 45.91], [-7.67, 0.13, 43.21], [-4.06, 5.99, 42.85], [-8.1, -0.23, 40.5], [-3.62, 6.35, 40.14], [-6.81, 0.88, 37.52], [-2.33, 7.47, 37.16], [-6.38, 1.24, 34.8], [-2.77, 7.1, 34.45], [-7.65, 0.13, 31.86], [-4.07, 5.95, 31.39], [-7.98, -0.22, 29.12], [-3.51, 6.42, 28.78], [-0.49, 0.91, 48.9], [-3.22, 1.26, 48.6], [-7.27, -4.97, 46.22], [-3.64, 0.89, 45.91], [-1.38, 0.13, 43.21], [-4.96, -0.23, 42.85], [-1.82, -0.23, 40.5], [-4.52, 0.13, 40.14], [-0.52, 0.88, 37.52], [-3.23, 1.24, 37.16], [-7.28, -4.98, 34.8], [-3.67, 0.87, 34.45], [-1.39, 0.13, 31.85], [-4.93, -0.26, 31.54], [-1.79, -0.23, 29.16], [-4.6, 0.06, 28.85]], "largest_force_eV_per_A": 0.097}, "run_times": ["structure search with the learned potential PET-MAD and D3 (211 atoms): 418 s on 16 vCPUs (AMD EPYC).", "r²SCAN+rVV10 potentials and edges of a bulk crystal in our DFT code, 2 runs (3 to 8 atoms): 3 to 18 s each on 16 vCPUs (AMD EPYC).", "HSE06 band edges of a bulk crystal in our DFT code, 2 runs (3 to 8 atoms): 7 to 15 s each on 16 vCPUs (AMD EPYC, Intel Xeon).", "r²SCAN+rVV10 relaxation of a slab in our DFT code, 3 runs (64 to 211 atoms): 78 to 2,690 s each on 16 vCPUs (AMD EPYC, Intel Xeon).", "r²SCAN+rVV10 single point of a slab in our DFT code (211 atoms): 629 s on 60 vCPUs (Intel Xeon).", "r²SCAN+rVV10 single point of a slab in our DFT code, 2 runs (64 to 147 atoms): 128 to 148 s each on 16 vCPUs (AMD EPYC, Intel Xeon)."]}